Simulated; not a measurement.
{"reaction": "In(CH3)3 + AlH(CH3)2 → InH(CH3)2 + Al(CH3)3", "what": "Exchange of ligands in the gas: CH3 on In changes places with H on the Al of AlH(CH3)2.", "about": "One reaction of two uncharged molecules in the gas. The first is a precursor for atomic layer or chemical vapour deposition, a fragment of one or the product of its earlier exchanges, and the other a co-reactant, etchant, by-product or radical that it may meet. Such reactions run where doses overlap, and are only analogues of those on a surface. The reaction was listed by rule, so the same pair may react faster in another way, and its molecules may never have been made. Each is taken as a monomer, though some, such as BH3 and many of Al's, dimerise. Formulas show which atoms are joined, and no multiple bonds.", "method": {"program": "PySCF 2.15.1, in Gaussian basis sets with density fitting. Elements beyond Kr have scalar-relativistic core potentials, and lighter ones no relativity.", "search": "The learned potential OrbMol-v2 searched each molecule's shapes, conformers and spins. It sought the path from random guesses with the bonds half made, and by drawing the free molecules together, and followed each saddle down on both sides. Isomers of one complex are taken to interconvert freely.", "structures": "The lowest few forms of each molecule and the lowest path's saddles were relaxed in ωB97X-D3(BJ), in def2-TZVP with def2-SVP on C and H. So were that path's intermediates, and the reactants' complex and the deepest one where the potential binds them by over 34 kJ/mol, in one whole spin. That functional also gave the harmonic vibrations (by finite differences), the dipoles, the Mayer bond orders and the Hirshfeld charges, whose free atoms are spherical, spin-restricted Hartree–Fock ones.", "energies": "Single points on those structures in def2-TZVPD, with no counterpoise correction. ωB97M-V is the main method, and each molecule has the spin that is lowest in it. Open shells are unrestricted, and so is a singlet saddle, pair's complex or molecule with a partly filled d shell, where ωB97X-D3(BJ) finds that lower. Those states were tested for stability only in that functional, from which the others start. The d⁰ molecules of Cr, Ru and Os were tested too, unless a doubt says otherwise, but are taken as open shells only where all four functionals prefer that by 8 kJ/mol or more, since exact exchange favours it. Other singlet molecules are restricted and untested. r²SCAN has no exact exchange, and usually puts barriers too low. Spin–orbit coupling is left out, but for the levels of free O, OH and halogen atoms, which are from separate first-order PBE0 runs in our DFT code.", "CCSD(T)": "On restricted Hartree–Fock orbitals with a frozen core, in def2-TZVPP, plus MP2's change on going to def2-QZVPP. It isn't extrapolated to a complete basis. Transition metals' outer s and p shells, and the d shells of Ga to Br and In to I, are correlated in these valence bases with no counterpoise correction, which overbinds their saddles and complexes (by up to 26 kJ/mol, or 39%, in a few tests in MP2).", "thermal_terms": "Ideal gases at 1 bar, of rigid rotors with unscaled harmonic vibrations, each in one conformer. The entropy of modes under about 100 cm⁻¹ is damped by Grimme's formula. All the methods share these terms.", "rates": "Transition-state theory from the free reactants over each saddle, with Eckart's tunnelling. That is in series with their meeting, as hard spheres 5 Å across, and with the products' parting, by detailed balance with such a meeting (or for a single product, with its falling apart at kT/h). They're forward rates, in the limit of high pressure, with any complex in a steady state. An error of 10 kJ/mol changes one eightfold at 300 °C. The shared entropies' error can be tenfold too, and isn't in the spread."}, "known_errors": ["Against measurements on small molecules, ωB97M-V missed three of our five marks. Its reaction enthalpies are off by 7 kJ/mol on average (8%) in 27 cases with no transition metal, which passed, and by 20 (24%) in 14 with one, which missed. Its 16 rates of abstraction are off threefold on average, which passed. Its 12 other rates are off twentyfold, and their changes between like cases by 106%, which missed. The worst are its only two of transition metals: Ti(NMe2)4 with NH3 is ten million times too slow, for no known reason, and Fe(CO)4 with H2, which changes spin, 20,000 times too fast. Its 20 activation energies are off by 7 kJ/mol (42%), which missed. In that order CCSD(T), which lacks that Ti case, is off by 6%, 16%, elevenfold, eightfold and 21%. Four more cases have no calculated rate. Nearly all the rates are of silanes and germanes, and none is of Mo, W, Ru, Rh or Ir, nor of an exchange between centres, a silylation, an addition to an oxo or a transfer of O.", "In 47 random cases with a rate, most of them small, a separate search from other random starts gave one over ten times higher in 1 (2%), by 300,000 times, and over ten times lower in 2.", "DFT refines only the potential's lowest saddle for a stage, unless that fails. "], "molecules": {"In(CH3)3": {"spin": "singlet", "reacting_bonds": ["In–C 2.15 Å, order 1.03"], "charges_e": ["In +0.60"], "dipole_D": 0.01, "symmetry_number": 6}, "AlH(CH3)2": {"spin": "singlet", "reacting_bonds": ["Al–H 1.59 Å, order 0.94"], "charges_e": ["Al +0.55"], "dipole_D": 0.75, "symmetry_number": 2}, "InH(CH3)2": {"spin": "singlet", "reacting_bonds": ["In–H 1.74 Å, order 0.93"], "charges_e": ["In +0.55"], "dipole_D": 0.66, "symmetry_number": 2}, "Al(CH3)3": {"spin": "singlet", "reacting_bonds": ["Al–C 1.96 Å, order 1.05"], "dipole_D": 0.01, "symmetry_number": 6}}, "reaction_enthalpy_at_298_K_kJ_mol": {"ωB97M-V": -25.4, "PW6B95-D3(BJ)": -24.0, "PBE0-D3(BJ)": -25.3, "r²SCAN-D4": -27.1, "CCSD(T)": -18.7, "range": "8.4 kJ/mol, 35% of their mean size", "signs": "agree"}, "of_which_zero_point_kJ_mol": -0.9, "reaction_entropy_at_298_K_J_mol_K": -13.6, "ωB97M-V_reaction_free_energy_at_1_bar_kJ_mol": {"100 °C": -20.5, "200 °C": -19.4, "300 °C": -18.4, "400 °C": -17.4}, "paths": [{"whole_spin": "singlet", "tries": 64, "path": "The lowest found. A lower one may exist.", "stages": [{"no_saddle_in_DFT": "On the potential the free reactants can fall together into an intermediate with both the old and the new bonds with no barrier. ωB97X-D3(BJ) single points at 18 places on that approach, from +3 to -135 kJ/mol over those molecules in their lowest spins, rise by 8 kJ/mol, so there may be a barrier of up to about that, but a search from their top found no saddle of this reaction."}, {"no_barrier": "On the potential the free products can fall together into an intermediate with both the old and the new bonds with no barrier. ωB97X-D3(BJ) single points at 22 places on that approach, from +3 to -115 kJ/mol over those molecules in their lowest spins, show none over 4 kJ/mol, though one between two of them wouldn't show, and that functional and basis tend to bind more than ωB97M-V does."}], "lowest_complexes_found": [{"what": "an intermediate with both the old and the new bonds", "enthalpy_over_the_free_reactants_at_298_K_kJ_mol": {"ωB97M-V": -100.5, "PW6B95-D3(BJ)": -104.3, "PBE0-D3(BJ)": -108.7, "r²SCAN-D4": -112.9, "range": "12.4 kJ/mol, 12% of their mean size", "signs": "agree"}, "entropy_at_298_K_J_mol_K": -188.6, "parting": ["In–C 2.44 Å, order 0.40", "Al–H 1.76 Å, order 0.52"], "forming": ["In–H 1.89 Å, order 0.40", "Al–C 2.10 Å, order 0.72"], "other_bonds_between_the_two": ["In–Al 2.75 Å, order 0.19"], "charge_on_the_first_reactants_atoms_e": 0.12}, {"what": "the reactants' complex", "enthalpy_over_the_free_reactants_at_298_K_kJ_mol": {"ωB97M-V": -59.3, "PW6B95-D3(BJ)": -60.6, "PBE0-D3(BJ)": -64.7, "r²SCAN-D4": -70.2, "range": "10.9 kJ/mol, 17% of their mean size", "signs": "agree"}, "entropy_at_298_K_J_mol_K": -200.6, "parting": ["In–C 2.39 Å, order 0.44", "Al–H 1.60 Å, order 0.96"], "forming": ["In–H 3.53 Å, order 0.00", "Al–C 2.12 Å, order 0.67"], "other_bonds_between_the_two": ["In–Al 2.72 Å, order 0.18", "In–C 2.39 Å, order 0.44"], "charge_on_the_first_reactants_atoms_e": 0.13}]}], "rates": {"no_saddle": "The methods enter only by the reaction's free energy, so their agreement says nothing of the rate's error.", "°C": [100, 200, 300, 400], "log10_rate_constant_cm3_per_molecule_and_s": {"hard spheres": [-9.5, -9.4, -9.4, -9.4]}, "ωB97M-V_log10_chance_per_collision": [0.0, 0.0, 0.0, 0.0], "ωB97M-V_limited_at_300_°C_by": "the reactants' meeting, so this is only a ceiling, and the need to line up can make the real rate far lower"}, "doubts": ["Some of these results are doubtful; see the notes after them."], "notes_on_the_results": {"doubts": ["A stage of the singlet path has no saddle in DFT, and its rate takes that stage to be no bottleneck."]}, "run_times": ["search over shapes, conformers and spins, with the learned potential OrbMol-v2, 4 runs (10 to 13 atoms): 15 to 26 s each on 4 vCPUs (AMD EPYC).", "ωB97X-D3(BJ) relaxations and vibrations, and single points in four functionals, in PySCF, 4 runs (10 to 13 atoms): 106 to 356 s each on 4 vCPUs (AMD EPYC).", "search for a reaction's path, with the learned potential OrbMol-v2 (23 atoms): 595 s on 16 vCPUs (AMD EPYC).", "ωB97X-D3(BJ) single points along a path, and a saddle search from its top, in PySCF (23 atoms): 3,637 s on 8 vCPUs (AMD EPYC).", "ωB97X-D3(BJ) single points along a path, in PySCF (23 atoms): 268 s on 8 vCPUs (AMD EPYC).", "ωB97X-D3(BJ) relaxation of a complex, its vibrations, and single points in four functionals, in PySCF, 2 runs (23 atoms): 1,026 to 1,433 s each on 8 vCPUs (AMD EPYC).", "CCSD(T) in a triple-zeta basis, and MP2 in that and a quadruple-zeta one, in PySCF, 3 runs (10 to 13 atoms): 217 to 517 s each on 8 vCPUs (AMD EPYC).", "CCSD(T) in a triple-zeta basis, and MP2 in that and a quadruple-zeta one, in PySCF (10 atoms): 158 s on 4 vCPUs (AMD EPYC)."]}